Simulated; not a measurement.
{"reaction": "RhCl(PF3)2 + H2 → RhH2Cl(PF3)2", "what": "Oxidative addition in the gas: the metal inserts into the H–H bond of H2.", "about": "One reaction of two uncharged molecules in the gas. The first is a precursor for atomic layer or chemical vapour deposition, a fragment of one or the product of its earlier exchanges, and the other a co-reactant, etchant, by-product or radical that it may meet. Such reactions run where doses overlap, and are only analogues of those on a surface. The reaction was listed by rule, so the same pair may react faster in another way, and its molecules may never have been made. Each is taken as a monomer, though some, such as BH3 and many of Al's, dimerise. Formulas show which atoms are joined, and no multiple bonds.", "method": {"program": "PySCF 2.15.1, in Gaussian basis sets with density fitting. Elements beyond Kr have scalar-relativistic core potentials, and lighter ones no relativity.", "search": "The learned potential OrbMol-v2 searched each molecule's shapes, conformers and spins. It sought the path from random guesses with the bonds half made, and by drawing the free molecules together, and followed each saddle down on both sides. Isomers of one complex are taken to interconvert freely.", "structures": "The lowest few forms of each molecule and the lowest path's saddles were relaxed in ωB97X-D3(BJ), in def2-TZVP with def2-SVP on C and H. So were that path's intermediates, and the reactants' complex and the deepest one where the potential binds them by over 34 kJ/mol, in one whole spin. That functional also gave the harmonic vibrations (by finite differences), the dipoles, the Mayer bond orders and the Hirshfeld charges, whose free atoms are spherical, spin-restricted Hartree–Fock ones.", "energies": "Single points on those structures in def2-TZVPD, with no counterpoise correction. ωB97M-V is the main method, and each molecule has the spin that is lowest in it. Open shells are unrestricted, and so is a singlet saddle, pair's complex or molecule with a partly filled d shell, where ωB97X-D3(BJ) finds that lower. Those states were tested for stability only in that functional, from which the others start. The d⁰ molecules of Cr, Ru and Os were tested too, unless a doubt says otherwise, but are taken as open shells only where all four functionals prefer that by 8 kJ/mol or more, since exact exchange favours it. Other singlet molecules are restricted and untested. r²SCAN has no exact exchange, and usually puts barriers too low. Spin–orbit coupling is left out, but for the levels of free O, OH and halogen atoms, which are from separate first-order PBE0 runs in our DFT code.", "CCSD(T)": "On restricted Hartree–Fock orbitals with a frozen core, in def2-TZVPP, plus MP2's change on going to def2-QZVPP. It isn't extrapolated to a complete basis. Transition metals' outer s and p shells, and the d shells of Ga to Br and In to I, are correlated in these valence bases with no counterpoise correction, which overbinds their saddles and complexes (by up to 26 kJ/mol, or 39%, in a few tests in MP2).", "thermal_terms": "Ideal gases at 1 bar, of rigid rotors with unscaled harmonic vibrations, each in one conformer. The entropy of modes under about 100 cm⁻¹ is damped by Grimme's formula. All the methods share these terms.", "rates": "Transition-state theory from the free reactants over each saddle, with Eckart's tunnelling. That is in series with their meeting, as hard spheres 5 Å across, and with the products' parting, by detailed balance with such a meeting (or for a single product, with its falling apart at kT/h). They're forward rates, in the limit of high pressure, with any complex in a steady state. An error of 10 kJ/mol changes one eightfold at 300 °C. The shared entropies' error can be tenfold too, and isn't in the spread."}, "known_errors": ["Against measurements on small molecules, ωB97M-V missed three of our five marks. Its reaction enthalpies are off by 7 kJ/mol on average (8%) in 27 cases with no transition metal, which passed, and by 20 (24%) in 14 with one, which missed. Its 16 rates of abstraction are off threefold on average, which passed. Its 12 other rates are off twentyfold, and their changes between like cases by 106%, which missed. The worst are its only two of transition metals: Ti(NMe2)4 with NH3 is ten million times too slow, for no known reason, and Fe(CO)4 with H2, which changes spin, 20,000 times too fast. Its 20 activation energies are off by 7 kJ/mol (42%), which missed. In that order CCSD(T), which lacks that Ti case, is off by 6%, 16%, elevenfold, eightfold and 21%. Four more cases have no calculated rate. Nearly all the rates are of silanes and germanes, and none is of Mo, W, Ru, Rh or Ir, nor of an exchange between centres, a silylation, an addition to an oxo or a transfer of O.", "In 47 random cases with a rate, most of them small, a separate search from other random starts gave one over ten times higher in 1 (2%), by 300,000 times, and over ten times lower in 2.", "DFT refines only the potential's lowest saddle for a stage, unless that fails. "], "molecules": {"RhCl(PF3)2": {"spin": "singlet", "charges_e": ["Rh +0.13"], "dipole_D": 2.99, "symmetry_number": 1}, "H2": {"spin": "singlet", "reacting_bonds": ["H–H 0.76 Å, order 1.00"], "dipole_D": 0.0, "symmetry_number": 2}, "RhH2Cl(PF3)2": {"spin": "singlet", "reacting_bonds": ["Rh–H 1.53 Å, order 0.85"], "charges_e": ["Rh +0.12"], "dipole_D": 3.42, "symmetry_number": 2}}, "the_parted_bond_in_the_product": "H–H 1.54 Å, order 0.10", "reaction_enthalpy_at_298_K_kJ_mol": {"ωB97M-V": -41.5, "PW6B95-D3(BJ)": -24.8, "PBE0-D3(BJ)": -38.5, "r²SCAN-D4": -39.7, "CCSD(T)": -39.5, "range": "16.7 kJ/mol, 45% of their mean size", "signs": "agree"}, "of_which_zero_point_kJ_mol": 13.3, "reaction_entropy_at_298_K_J_mol_K": -115.1, "ωB97M-V_reaction_free_energy_at_1_bar_kJ_mol": {"100 °C": 1.7, "200 °C": 13.8, "300 °C": 26.0, "400 °C": 38.2}, "paths": [{"whole_spin": "singlet", "tries": 192, "path": "The lowest found. A lower one may exist.", "stages": [{"no_barrier": "On the potential the free reactants can fall together into an intermediate with both the old and the new bonds with no barrier. ωB97X-D3(BJ) single points at 18 places on that approach, from +4 to -58 kJ/mol over those molecules in their lowest spins, show none over 4 kJ/mol, though one between two of them wouldn't show, and that functional and basis tend to bind more than ωB97M-V does."}, {"saddle_between": "an intermediate with both the old and the new bonds and the product, by descents in DFT", "imaginary_mode_cm-1": "432i", "enthalpy_over_the_free_reactants_at_298_K_kJ_mol": {"ωB97M-V": -43.2, "PW6B95-D3(BJ)": -28.2, "PBE0-D3(BJ)": -41.3, "r²SCAN-D4": -39.8, "CCSD(T)": -42.4, "range": "15.0 kJ/mol, 38% of their mean size", "signs": "agree"}, "of_which_zero_point_kJ_mol": 9.8, "entropy_at_298_K_J_mol_K": -120.1, "parting": ["H–H 1.25 Å, order 0.26"], "forming": ["Rh–H 1.55 Å, order 0.72", "Rh–H 1.55 Å, order 0.72"], "charge_on_the_first_reactants_atoms_e": 0.03, "structure_Å": "Rh 0.00 0.00 0.00; Cl -1.52 1.52 0.88; F 1.49 1.09 2.67; P 0.91 -0.19 2.02; F 0.01 -0.69 3.18; F 2.13 -1.14 2.21; F -0.97 1.67 -2.61; P -0.98 0.26 -1.98; F -2.48 -0.09 -2.10; F -0.44 -0.55 -3.20; H 0.54 -1.40 -0.41; H 1.32 -0.46 -0.67"}], "lowest_complexes_found": [{"what": "an intermediate with both the old and the new bonds", "enthalpy_over_the_free_reactants_at_298_K_kJ_mol": {"ωB97M-V": -45.5, "PW6B95-D3(BJ)": -39.4, "PBE0-D3(BJ)": -45.7, "r²SCAN-D4": -41.7, "range": "6.3 kJ/mol, 15% of their mean size", "signs": "agree"}, "entropy_at_298_K_J_mol_K": -110.0, "parting": ["H–H 0.81 Å, order 0.74"], "forming": ["Rh–H 1.83 Å, order 0.25", "Rh–H 1.82 Å, order 0.25"], "charge_on_the_first_reactants_atoms_e": -0.1}]}], "rates": {"°C": [100, 200, 300, 400], "log10_rate_constant_cm3_per_molecule_and_s": {"ωB97M-V": [-8.8, -8.8, -9.0, -9.4], "PW6B95-D3(BJ)": [-9.3, -9.9, -10.2, -10.5], "PBE0-D3(BJ)": [-8.8, -8.9, -9.2, -9.5], "r²SCAN-D4": [-8.8, -8.9, -9.2, -9.5], "CCSD(T)": [-8.8, -8.9, -9.1, -9.4], "range": [0.5, 1.1, 1.2, 1.1]}, "ωB97M-V_log10_chance_per_collision": [0.0, -0.1, -0.3, -0.7], "ωB97M-V_limited_at_300_°C_by": "the reactants' meeting, so this is only a ceiling, and the need to line up can make the real rate far lower", "ωB97M-V_tunnelling_factor_at_the_highest_saddle": [1.0, 1.0, 1.0, 1.0]}, "doubts": ["A single product has to lose its energy in collisions, so at a reactor's low pressure the rate can be far lower, or the product may fall apart in another way.", "Some of these results are doubtful; see the notes after them."], "notes_on_the_results": {"doubts": ["Its highest saddle lies below the free reactants in electronic energy, where transition-state theory overstates the rate."]}, "run_times": ["search over shapes, conformers and spins, with the learned potential OrbMol-v2, 3 runs (2 to 12 atoms): 12 to 39 s each on 4 vCPUs (AMD EPYC, Intel Xeon).", "ωB97X-D3(BJ) relaxations and vibrations, and single points in four functionals, in PySCF, 2 runs (10 to 12 atoms): 1,623 to 1,721 s each on 16 vCPUs (AMD EPYC).", "ωB97X-D3(BJ) relaxations and vibrations, and single points in four functionals, in PySCF (2 atoms): 8 s on 4 vCPUs (AMD EPYC).", "search for a reaction's path, with the learned potential OrbMol-v2, 2 runs (12 atoms): 239 to 354 s each on 16 vCPUs (AMD EPYC).", "ωB97X-D3(BJ) single points along a path, in PySCF (12 atoms): 702 s on 16 vCPUs (AMD EPYC).", "ωB97X-D3(BJ) saddle search and vibrations, and single points in four functionals, in PySCF (12 atoms): 2,427 s on 16 vCPUs (AMD EPYC).", "ωB97X-D3(BJ) relaxation of a complex, its vibrations, and single points in four functionals, in PySCF (12 atoms): 1,326 s on 16 vCPUs (AMD EPYC).", "CCSD(T) in a triple-zeta basis, and MP2 in that and a quadruple-zeta one, in PySCF, 3 runs (10 to 12 atoms): 4,893 to 6,839 s each on 32 vCPUs (AMD EPYC, Intel Xeon).", "CCSD(T) in a triple-zeta basis, and MP2 in that and a quadruple-zeta one, in PySCF (2 atoms): 4 s on 4 vCPUs (AMD EPYC)."]}